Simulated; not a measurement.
{"title": "Diffusion of He through ScAl, as an interstitial", "series": ["He in intermetallic compounds, between the sites", "Light impurities in ScAl, between the sites"], "method": "Plane-wave PAW DFT in VASP 6.6.1, in a neutral periodic cell of the ideal crystal, of fixed size, with no spin–orbit coupling. The supercells have no spin, though PBEsol tested the guest's main structures for a moment. The learned potentials PET-MAD-S 1.6 and PET-OMAD-S 1.0 proposed structures and shaped the optimiser's steps, and give none of the values. r²SCAN relaxed them with quicker settings: a coarse 2×2×2 k-mesh, a smearing of 0.2 eV, a cutoff of 400 eV, and softer PAW datasets, some with fewer semicore shells. Those also gave the guest's force constants, by central differences with the host held still. Its final energies are single points at 500 eV, with the recommended or harder datasets, on a 4×4×4 mesh in the coarse mesh's density (Harris's energy), extrapolated from a smearing of 0.1 eV to none. For those each structure was given any symmetry that it had within 0.1 Å, and stretched to those datasets' lattice, which was relaxed at 800 eV. r²SCAN+rVV10, PBEsol and RPBE gave single points at those structures on the coarse mesh, stretched to each one's own lattice (for r²SCAN+rVV10 only to first order, by the pressure), and take r²SCAN's correction for the mesh and its force constants. Each relaxed its own gases and elements.", "search": "Between them the potentials found 4 forms and tried 26 paths. r²SCAN's runs on those that could matter numbered 2 for single points, 1 for relaxations and 1 for searches for saddles. Each new saddle that converged was followed down to its ends. Twenty random cases were searched again, harder and from another seed but with the same potentials. They gave no path that was over 0.02 eV (1%) lower. The guest may push out a host atom that stays near, but the crystal has no other defect. In a real film, grain boundaries are often much faster than the lattice.", "definitions": "A migration barrier is the highest saddle of the lowest path found on which the guest can travel without end in those directions, over its lowest form. Directions are on the conventional cell's three axes. The diffusivity is a lone interstitial's, from harmonic transition-state theory for each hop found, summed over the crystal's network of them. It counts only the guest's own vibrations, and leaves out the host's, tunnelling, recrossing, expansion, melting and changes of phase. The theory fails where a barrier is under a few kT, and an error of 0.1 eV is 0.75 decades at 400 °C. The activation energy and D₀ are those of the tangent to ln D against 1/kT. The permeability is the interstitials' steady flux times a film's thickness, with 1 bar of each named gas on one side and no guest on the other. It assumes a dilute solution, surfaces in equilibrium with the gases, and that no compound of the guest forms, so under a reactive gas it's only a coefficient, to be scaled down to the guest's real activity. A relaxation volume is the defect's swelling of the crystal at a fixed shape: the rise in the cell's pressure times its volume, over the bulk modulus for an even scaling of the perfect crystal. A free crystal's can differ much where the crystal is anisotropic or its atoms shift under pressure, and a small one even in sign. The strain energy is roughly what the even swelling would release, and hasn't been taken off.", "known_errors": "We found no sound measurement for this sort of guest and host, so these values are unchecked. In tests, a still finer mesh moved barriers by up to 0.04 eV (3%) in eight cases, harder datasets at 600 eV by up to 0.01 eV (1%) in six, and a self-consistent density by as much in five. The fine mesh's own correction can be 0.2 eV (about 10%), so the path that the coarse one chose may not be quite the lowest. The cell's size wasn't tested. Relaxation volumes come from the coarse mesh, and were up to 12% off for five interstitials, and probably about 20% for copper's vacancy, though one doubtful test gave 50%. A hop that seemed to lie well under the highest had only one single point, which can miss its top.", "host": {"name": "ScAl", "structure": "CsCl type", "space_group": "Pm-3m (221)", "r²SCAN lattice constants, Å": [3.372, 3.372, 3.372], "r²SCAN bulk modulus, under a uniform stretch with no relaxation, GPa": 83, "supercell": "108 sites, about 14 Å or more from their images", "formation energy, eV per atom": {"r²SCAN": -0.48, "r²SCAN+rVV10": -0.49, "PBEsol": -0.46, "RPBE": -0.43}, "r²SCAN mean Bader charges, e": {"Sc": 1.28, "Al": -1.28}}, "traps": "In r²SCAN, the Al vacancy binds this guest by 1.42 eV. In r²SCAN, the Sc vacancy binds this guest by 1.75 eV. With vacancies in equilibrium, r²SCAN has at most about 10^-3 of the guests as interstitials at 400 °C. So a measured diffusivity would be that much lower, unless the guest moves faster with vacancies, which wasn't calculated. Such traps lower the effective diffusivity, but not the steady permeation by interstitials.", "values": {"migration barrier in all three dimensions, eV": {"static": {"r²SCAN": 0.4, "r²SCAN+rVV10": 0.42, "PBEsol": 0.38, "RPBE": 0.27}, "with zero-point energies": {"r²SCAN": 0.38, "r²SCAN+rVV10": 0.4, "PBEsol": 0.36, "RPBE": 0.25}}, "agreement": "r²SCAN, r²SCAN+rVV10, PBEsol and RPBE put the lowest static barrier from 0.27 to 0.42 eV, a spread of 37% of r²SCAN's value. Only r²SCAN is at its own minimum and saddle, which may explain part of that.", "diffusivity": {"log₁₀ D, with D in m²/s": {"100 °C": {"r²SCAN": -11.5, "r²SCAN+rVV10": -11.7, "PBEsol": -11.3, "RPBE": -9.7}, "400 °C": {"r²SCAN": -9.1, "r²SCAN+rVV10": -9.2, "PBEsol": -9.0, "RPBE": -8.1}, "800 °C": {"r²SCAN": -8.0, "r²SCAN+rVV10": -8.1, "PBEsol": -7.9, "RPBE": -7.3}}, "activation energy at 400 °C, eV": {"r²SCAN": 0.4, "r²SCAN+rVV10": 0.42, "PBEsol": 0.38, "RPBE": 0.27}, "log₁₀ D₀ at 400 °C, with D₀ in m²/s": {"r²SCAN": -6.1, "r²SCAN+rVV10": -6.1, "PBEsol": -6.1, "RPBE": -6.1}}, "log₁₀ of the permeability, in atoms m⁻¹ s⁻¹": {"under He": {"100 °C": {"r²SCAN": -29.1, "r²SCAN+rVV10": -29.0, "PBEsol": -26.6, "RPBE": -28.1}, "400 °C": {"r²SCAN": -8.8, "r²SCAN+rVV10": -8.7, "PBEsol": -7.3, "RPBE": -8.2}, "800 °C": {"r²SCAN": 0.7, "r²SCAN+rVV10": 0.7, "PBEsol": 1.6, "RPBE": 1.1}}}}, "the lowest form, in r²SCAN": {"form": "The guest lies 1.69 Å from the nearest site, which is one of Sc.", "guest's nearest atoms' distances, Å": {"Sc": [1.84, 1.84]}, "guest's Bader charge, e": -0.18, "guest's Bader volume, Å³": 4.6, "quanta of the guest's vibrations, meV": [49, 49, 104], "relaxation volume, Å³": 9.2, "strain energy of the fixed cell, eV": 0.01, "atoms around the guest (x y z from it, Å)": "Sc 0.00 0.00 1.84; Sc 0.00 0.00 -1.84; Al -1.77 -1.77 0.00; Al 1.77 1.77 0.00; Al -1.77 1.77 0.00; Al 1.77 -1.77 0.00; Sc -3.34 0.00 -1.69; Sc 0.00 -3.34 -1.69"}, "the highest saddle for travel in all three dimensions, in r²SCAN": {"on a hop in which": "the guest moves 2.38 Å", "form": "The guest lies 1.36 Å from the nearest site, which is one of Sc.", "guest's nearest atoms' distances, Å": {"Sc": [1.78], "Al": [2.27]}, "guest's Bader charge, e": -0.17, "guest's Bader volume, Å³": 5.2, "quanta of the guest's vibrations across the path, meV": [50, 116], "relaxation volume, Å³": 13.1, "strain energy of the fixed cell, eV": 0.02, "atoms around the guest (x y z from it, Å)": "Sc -1.25 -0.16 -1.25; Al 0.94 1.84 0.94; Al 0.87 -2.00 0.87; Sc -0.88 -0.10 2.37; Sc 2.37 -0.10 -0.88; Al 0.73 1.53 -2.66; Al -2.66 1.53 0.73; Al -2.66 -1.75 0.76; Al 0.76 -1.75 -2.66; Sc 2.43 -0.12 2.43; Sc -0.94 3.18 -0.94"}, "path": {"about": "These hops can be repeated without end, with any steps between forms that differ by under 0.35 Å, which are taken to have no barrier and aren't listed. Energies here are r²SCAN's with the quicker settings, which can be 0.1 eV or more off, over form A, which is the lowest. A form with no energy wasn't fully relaxed in DFT, and its shape may be a learned potential's.", "forms": {"A": {"energy, eV": 0.0, "form": "The guest lies 1.69 Å from the nearest site, which is one of Sc.", "guest's nearest atoms' distances, Å": {"Sc": [1.84, 1.84]}}}, "hops": [{"from": "A", "to": "A", "in which": "the guest moves 2.38 Å", "top, eV": 0.42}]}, "run_times": ["a perfect crystal, relaxed in r²SCAN in VASP, 4 runs (1 to 2 atoms): 33 to 265 s each on 32 vCPUs (AMD EPYC, Intel Xeon).", "a perfect crystal, relaxed in PBEsol in VASP, 3 runs (1 to 2 atoms): 27 to 106 s each on 32 vCPUs (AMD EPYC).", "a perfect crystal, relaxed in RPBE in VASP, 3 runs (1 to 2 atoms): 27 to 97 s each on 32 vCPUs (AMD EPYC).", "a perfect crystal, relaxed in r²SCAN+rVV10 in VASP, 3 runs (1 to 2 atoms): 52 to 306 s each on 32 vCPUs (AMD EPYC).", "a reference gas, relaxed in r²SCAN in VASP, with its vibrations (1 atoms): 48 s on 16 vCPUs (AMD EPYC).", "a reference gas, relaxed in PBEsol in VASP, with its vibrations (1 atoms): 33 s on 16 vCPUs (AMD EPYC).", "a reference gas, relaxed in RPBE in VASP, with its vibrations (1 atoms): 43 s on 16 vCPUs (AMD EPYC).", "a reference gas, relaxed in r²SCAN+rVV10 in VASP, with its vibrations (1 atoms): 65 s on 16 vCPUs (AMD EPYC).", "single points in r²SCAN and r²SCAN+rVV10 in VASP, with Bader charges by critic2, and r²SCAN's levels on the fine mesh, 3 runs (108 to 109 atoms): 2,369 to 11,744 s each on 32 vCPUs (AMD EPYC, Intel Xeon).", "a PBEsol single point in VASP, on the coarse mesh, 3 runs (108 to 109 atoms): 877 to 1,404 s each on 16 vCPUs (AMD EPYC).", "a RPBE single point in VASP, on the coarse mesh, 3 runs (108 to 109 atoms): 849 to 1,047 s each on 16 vCPUs (AMD EPYC, Intel Xeon).", "a search for forms and paths with the learned potential PET-MAD-S 1.6, which only proposes structures (109 atoms): 273 s on 8 vCPUs (AMD EPYC).", "a search for forms and paths with the learned potential PET-OMAD-S 1.0, which only proposes structures (109 atoms): 281 s on 8 vCPUs (AMD EPYC).", "the choice of the next runs, with any further paths from the learned potential PET-MAD-S 1.6, 3 runs: 2 s each on 4 vCPUs (AMD EPYC).", "a r²SCAN single point in VASP, to screen a proposed structure, 2 runs (109 atoms): 761 to 830 s each on 16 vCPUs (AMD EPYC).", "a r²SCAN relaxation in VASP, with the guest's force constants (109 atoms): 4,131 s on 32 vCPUs (AMD EPYC).", "a r²SCAN search for a saddle in VASP, with the guest's force constants and a descent to its ends (109 atoms): 11,511 s on 32 vCPUs (AMD EPYC).", "PBEsol single points in VASP, with and without spin, 2 runs (109 atoms): 1,822 to 1,844 s each on 16 vCPUs (AMD EPYC)."]}